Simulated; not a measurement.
{"series": "Pairs of S on a site of P with a defect on a site of In in zinc-blende InP, at the charge 0", "what_changes": "the partner", "about": "These values are gathered from the members' own records, and the series may have further members that aren't given here. A pair of members is compared in the methods that have both. The methods disagree on it if two put it in opposite orders, each by more than any stated margin, and it's otherwise too close to tell if one is within that margin. Signs are counted likewise. A percentage is null where the mean size is within the margin. Agreement between methods doesn't show that they're right.", "quantities": [{"quantity": "the relaxation volume, in Å³", "methods_and_checks": ["Plane-wave PAW DFT, from supercells' stresses, with each method on its own lattice. Against measurements, and as a share of their mean size, HSE06 missed the volumes of 12 dopants in Si, Ge, GaAs and diamond by 20% on average, the pressure shifts of 16 levels in Si, Ge, GaAs and InP by 19%, and the traceless dipoles of 6 defects in Si and diamond by 26%, with every clear sign right. Most of those levels' shifts are largely the band's own. No other host was checked, and so no oxide or nitride."], "members": [{"member": "Be on a site of In", "HSE06": -23.9, "DD-r²SCAN": -23.1, "r²SCAN": -23.7}, {"member": "Cd on a site of In", "HSE06": 0.8, "DD-r²SCAN": 0.5, "r²SCAN": 0.3}, {"member": "Mg on a site of In", "HSE06": -2.6, "DD-r²SCAN": -2.6, "r²SCAN": -2.8}, {"member": "a vacancy of In", "HSE06": -5.8, "DD-r²SCAN": -7.6, "r²SCAN": -13.1}], "agreement": {"margin": 0.7, "all methods": {"on_each_member's_sign": {"agree": 3, "disagree": 0, "too_close_to_tell": 1}, "on_each_pair's_order": {"agree": 6, "disagree": 0}}, "DD-r²SCAN against HSE06": {"on_each_member's_sign": {"agree": 3, "disagree": 0, "too_close_to_tell": 1}, "on_each_pair's_order": {"agree": 6, "disagree": 0}, "mean_difference": -0.325, "mean_absolute_difference_as_percent_of_the_mean_size": 8.8, "mean_absolute_difference_in_changes_between_members_as_percent_of_their_mean_size": 10.5}, "r²SCAN against HSE06": {"on_each_member's_sign": {"agree": 3, "disagree": 0, "too_close_to_tell": 1}, "on_each_pair's_order": {"agree": 6, "disagree": 0}, "mean_difference": -1.95, "mean_absolute_difference_as_percent_of_the_mean_size": 24.8, "mean_absolute_difference_in_changes_between_members_as_percent_of_their_mean_size": 29.5}}}]}